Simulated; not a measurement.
{"material": "P-6m2 TaN(10-10) on R-3 Zn₂SiO₄(11-20)", "family": "metals on semiconductors and insulators", "design": {"substrate": "Zn2SiO4", "film": "TaN P-6m2", "fit": 1}, "method": "One abrupt interface between two stoichiometric slabs in vacuum, at 0 K, with the film strained to the substrate. Indices are on the axes of each space group's standard setting. Each crystal was relaxed beforehand in r²SCAN+rVV10 in VASP. The learned potential PET-MAD ranked its faces and endings, and with D3 chose the arrangement, and but for magnetic metals and some other magnets set the film's thinning and inner displacements and each slab's far face, which DFT holds as they are. r²SCAN+rVV10 in our DFT code (PAW, 480 eV, dipole correction) relaxed up to 6 Å on each side of the interface, and the same atoms of each slab alone, for up to three pairs of endings. The values are those of the pair with the highest work of separation less the cost of its two cuts, which is the potential's less what the bare slabs gain in DFT. Band edges are those of the unstrained bulk crystals in HSE06, plus any spin–orbit shift from r²SCAN in VASP, lined up by the atoms' potentials in each slab's middle, and followed to the interface along any field there.", "check_against_measurements": {"summary": "The barriers were compared with published measurements on 249 pairs, whatever face was measured and with a pair's two barriers related by its measured gap, and were 0.45 eV off for electrons and 0.53 for holes (root mean square), with the largest misses on wide gaps. Their differences between two substrates under one metal beat predicting none, though for electrons only narrowly without the gaps of over 5 eV, but those between two metals on one substrate didn't: they were 0.44 eV off against 0.38, though 70% of those measured at 0.2 eV or more had the right sign. The works were compared with those of 62 pairs, mostly from liquid drops on ceramics or glass and then raised by 28% (the median by which the solid metals' calculated surface energies exceed their liquids' measured surface tensions), and were 0.76 J/m² too high on average, most of all on nitrides, SiC and diamond, and their differences were worse than predicting none (1.04 against 0.54 J/m²). The dipole is unchecked. Where two metals' barriers were calculated to differ by 0.65 eV or more, the measured difference was typically a third of that, so a ranking of metals is the calculation's, and may not hold in real contacts. The 25 electron barriers that were calculated at 0.6 eV or less, with 1.5 eV or more for holes, were 0.5 eV too low on average. About a fifth of the library was added after this comparison: most of its magnets, ordered alloys and semimetals, every crystal of over 24 atoms, and those with Pr, Nd or a noble gas. Eleven electron barriers with those metals, seven of them Cr's, were then 0.77 eV off, or 0.43 without Cr on BN, which was 2.2 eV too low. Three more were stopped unfinished.", "properties": {"electron barrier": {"bar": "missed, with an error in a change of substrate of 0.63 eV, against a bar of 0.40 and 1.31 for predicting no change", "least_change_taken_as_resolved": "0.65 eV"}, "hole barrier": {"bar": "missed, with an error in a change of substrate of 0.80 eV, against a bar of 0.40 and 1.71 for predicting no change", "least_change_taken_as_resolved": "0.8 eV"}}, "failed": {"a barrier's change between two metals on one substrate": "an error of 0.44 eV, against a bar of 0.40 and 0.38 for predicting no change", "work of separation": "an error in a change of 1.04 J/m², against a bar of 0.45 and 0.54 for predicting no change"}}, "known_limit": "Against measurements of liquid metals on crystals with a gap, this method's works of separation did worse than predicting no change. They are those of ideal, clean faces, and can be many times the measured ones, above all on diamond, SiC and nitrides.", "warnings": ["Only those faces of Zn₂SiO₄ that have small cells were tried, so it may have one of lower energy.", "Nothing tests how far the two crystals would react in time, or whether this interface could be grown. Other faces, endings or oxygen contents can give very different values."], "caution": "Some of these results are doubtful; see the notes after them.", "substrate": {"formula": "Zn2SiO4", "space_group": "R-3", "lattice_lengths_A": [13.916, 13.916, 9.281], "face": "(11-20)", "cells_in_the_ending": 1, "outer_planes_before_relaxing": "O, O₂ at 0.4 Å, Zn₂Si at 1.2 Å, Zn₂Si at 1.6 Å", "on_the_relaxed_bare_face": "each element's outermost atom lies at a depth of 0.0 Å for O, 0.4 Å for Zn and 1.1 Å for Si", "hse06_gap_eV": 4.85, "r2scan_rvv10_gap_without_spin_orbit_coupling_eV": 3.43, "spin_orbit_coupling_included": true, "bare_ionisation_energy_eV": 8.92, "bare_electron_affinity_eV": 4.07}, "film": {"formula": "TaN", "space_group": "P-6m2", "lattice_lengths_A": [2.931, 2.931, 2.881], "face": "(10-10)", "cells_in_the_ending": 1, "outer_planes_before_relaxing": "N, Ta at 0.8 Å, N at 2.5 Å", "on_the_relaxed_bare_face": "each element's outermost atom lies at a depth of 0.0 Å for N and 0.6 Å for Ta", "note": "The lattice lengths are the unstrained crystal's, and the bare levels the strained film's.", "bare_work_function_eV": 5.54}, "fit": "9 cells of TaN(10-10) on 1 of Zn₂SiO₄(11-20), with [0001] along [1-10-1], in 74.6 Å² and 216 atoms; the film is strained by +1.8% and −3.6% in the plane and +0.6% along its normal", "values": {"electron_barrier_eV": 1.46, "hole_barrier_eV": 3.39, "work_of_separation_J_per_m2": 1.11, "shortest_distance_across_A": 2.01, "interface_dipole_eV": 0.01}, "standard_errors": {}, "definitions": {"electron_barrier_eV": "The substrate's conduction edge less the Fermi level.", "hole_barrier_eV": "The Fermi level less the substrate's valence edge.", "work_of_separation_J_per_m2": "The energy to part the interface into two relaxed slabs, with the film still strained.", "shortest_distance_across_A": "The shortest distance between an atom of the substrate and one of the film.", "interface_dipole_eV": "How far joining raises the film's levels against the substrate's, from where a common vacuum level puts them."}, "search": ["the learned potential PET-MAD, with D3's dispersion, relaxed 32 placings, and has a work of separation of 1.11 J/m² for this one", "Zn₂SiO₄ ends, before relaxing and in one cell of its face, in O, O₂ at 0.4 Å, Zn₂Si at 1.2 Å, Zn₂Si at 1.6 Å", "TaN ends, before relaxing and in one cell of its face, in N, Ta at 0.8 Å, N at 2.5 Å"], "other_endings": [], "bonding": "shortest distance across 2.01 Å (Ta–O, the film's atom first); contacts within 1.17 times their covalent radii and 0.7 Å of both atoms' shortest: Ta–O 4.0 per nm² at 2.01–2.17 Å, N–Zn 2.7 per nm² at 2.02–2.08 Å", "structure": {"cell_A": [[8.61, 0.0, 0.0], [3.335, 8.661, 0.0], [0.0, 0.0, 46.08]], "symbols": "O O O Zn Zn Si Zn Si Zn O O O O O O O O O Zn Zn Si Si Zn Zn O O O O O O O O O Zn Si Zn Si Zn Zn O O O O O O Zn Zn Si Zn Si Zn O O O O O O O O O Zn Zn Si Si Zn Zn O O O O O O O O O Zn Si Zn Si Zn Zn O O O O O O Zn Zn Si Zn Si Zn O O O O O O O O O Zn Zn Si Si Zn Zn O O O O O O O O O Zn Si Zn Si Zn Zn O O O Ta N Ta N Ta N Ta N Ta N Ta N Ta N Ta N Ta N Ta N Ta N Ta N Ta N Ta N Ta N Ta N Ta N Ta N Ta N Ta N Ta N Ta N Ta N Ta N Ta N Ta N Ta N Ta N Ta N Ta N Ta N Ta N Ta N Ta N Ta N Ta N Ta N Ta N Ta N Ta N Ta N Ta N Ta N Ta N Ta N", "substrate_atoms": 126, "positions_from_the_learned_potential_A": [[4.06, 8.27, 6.83], [9.6, 6.92, 6.88], [8.68, 4.38, 6.74], [10.82, 8.16, 7.48], [8.24, 3.01, 7.84], [9.25, 5.58, 7.64], [3.7, 4.58, 8.29], [4.64, 7.5, 8.12], [2.53, 1.47, 8.69], [5.05, 5.88, 8.07], [6.01, 8.24, 8.71], [10.5, 4.94, 8.57], [4.01, 2.66, 8.57], [8.17, 5.96, 8.87], [3.31, 7.55, 9.08], [6.56, 3.19, 8.75], [5.83, 0.62, 8.7], [9.34, 2.07, 9.05], [6.49, 5.13, 9.19], [7.94, 7.85, 9.18], [5.45, 2.11, 9.22], [9.3, 2.24, 10.69], [10.29, 5.18, 10.49], [11.49, 8.02, 10.84], [5.24, 2.15, 10.85], [9.06, 3.77, 11.14], [8.2, 1.23, 11.32], [6.11, 5.15, 11.11], [9.96, 6.92, 11.22], [2.2, 1.71, 11.08], [7.56, 7.92, 11.16], [3.49, 4.74, 11.3], [4.5, 7.25, 11.58], [3.66, 2.84, 11.76], [4.74, 5.68, 11.83], [5.88, 8.57, 11.8], [8.73, 7.42, 12.16], [6.54, 1.64, 12.21], [7.59, 4.56, 12.23], [9.29, 8.66, 13.06], [8.29, 6.16, 13.11], [7.02, 3.11, 13.38], [4.93, 5.55, 13.44], [3.66, 2.5, 13.71], [2.65, 0.01, 13.76], [4.36, 4.1, 14.59], [5.41, 7.02, 14.62], [3.22, 1.24, 14.66], [6.17, 0.09, 14.99], [7.24, 3.01, 15.0], [8.39, 5.87, 15.06], [7.51, 1.45, 15.38], [8.51, 3.95, 15.44], [4.46, 0.77, 15.6], [9.87, 6.97, 15.65], [2.03, 1.71, 15.68], [5.86, 3.54, 15.68], [3.86, 7.43, 15.73], [2.96, 4.9, 15.74], [6.76, 6.51, 15.91], [0.49, 0.66, 16.2], [1.65, 3.53, 16.24], [2.69, 6.43, 16.25], [6.62, 6.56, 17.53], [4.32, 0.8, 17.54], [5.49, 3.67, 17.58], [2.55, 6.48, 17.87], [6.35, 8.09, 18.04], [5.45, 5.56, 18.05], [8.72, 0.79, 18.1], [3.95, 2.62, 18.1], [8.05, 6.03, 18.13], [1.51, 3.56, 18.18], [6.07, 0.38, 18.34], [7.07, 2.88, 18.4], [9.53, 7.13, 18.71], [7.34, 1.32, 18.78], [8.41, 4.24, 18.79], [2.76, 3.09, 19.12], [3.9, 5.97, 19.16], [1.62, 0.23, 19.19], [3.32, 4.33, 20.02], [2.31, 1.83, 20.07], [4.38, 7.44, 20.34], [7.57, 1.22, 20.4], [9.63, 6.83, 20.66], [8.63, 4.34, 20.72], [10.33, 8.43, 21.55], [8.05, 2.69, 21.57], [9.19, 5.57, 21.62], [3.48, 4.44, 21.96], [4.57, 7.37, 21.94], [2.36, 1.6, 22.02], [4.81, 5.81, 22.32], [5.82, 8.34, 22.37], [10.39, 5.11, 22.63], [3.82, 2.67, 22.8], [7.96, 6.06, 22.58], [3.21, 7.95, 22.61], [6.44, 3.06, 22.59], [5.55, 0.57, 22.69], [9.36, 2.22, 22.98], [6.45, 4.96, 22.95], [7.57, 7.87, 23.08], [5.32, 2.1, 23.23], [9.19, 2.3, 24.6], [10.14, 5.21, 24.6], [11.36, 8.1, 24.46], [5.26, 2.14, 24.88], [8.85, 3.8, 25.11], [8.04, 1.27, 25.12], [5.96, 4.9, 24.79], [9.79, 7.12, 24.89], [2.02, 1.76, 25.26], [7.24, 7.72, 25.0], [3.37, 4.82, 25.34], [4.38, 7.24, 25.06], [3.56, 2.91, 25.35], [4.74, 5.71, 25.5], [5.65, 8.56, 25.65], [8.55, 7.42, 25.91], [6.54, 1.61, 26.31], [7.27, 4.6, 26.24], [5.41, 0.09, 26.79], [8.44, 6.06, 26.77], [5.49, 5.9, 26.9], [5.59, 5.96, 39.34], [7.1, 7.4, 38.47], [5.67, 7.4, 36.8], [3.84, 0.18, 35.94], [5.59, 5.95, 34.25], [7.1, 7.4, 33.39], [5.67, 7.39, 31.69], [3.84, 0.18, 30.85], [2.39, 0.19, 29.15], [7.05, 7.46, 28.46], [5.43, 3.07, 39.34], [6.94, 4.51, 38.47], [5.51, 4.51, 36.8], [7.02, 5.95, 35.94], [5.43, 3.07, 34.25], [6.94, 4.51, 33.39], [5.51, 4.51, 31.68], [7.03, 5.95, 30.79], [5.57, 5.96, 28.87], [6.98, 4.39, 28.32], [5.28, 0.18, 39.34], [6.79, 1.63, 38.47], [5.36, 1.63, 36.8], [6.86, 3.07, 35.94], [5.28, 0.18, 34.25], [6.79, 1.62, 33.39], [5.36, 1.62, 31.68], [6.86, 3.07, 30.83], [5.42, 3.06, 29.11], [6.83, 1.67, 28.32], [8.46, 5.96, 39.34], [9.97, 7.4, 38.47], [8.54, 7.4, 36.8], [6.71, 0.18, 35.94], [8.46, 5.95, 34.25], [9.97, 7.4, 33.39], [8.53, 7.39, 31.67], [6.7, 0.19, 30.83], [5.26, 0.16, 28.92], [10.05, 7.37, 28.51], [8.3, 3.07, 39.34], [9.81, 4.51, 38.47], [8.38, 4.51, 36.8], [9.89, 5.95, 35.94], [8.3, 3.07, 34.25], [9.81, 4.51, 33.39], [8.38, 4.52, 31.68], [9.89, 5.95, 30.86], [8.49, 5.97, 28.92], [9.85, 4.47, 28.49], [8.15, 0.18, 39.34], [1.05, 1.63, 38.47], [8.23, 1.63, 36.8], [9.73, 3.07, 35.94], [8.15, 0.18, 34.25], [1.05, 1.62, 33.39], [8.22, 1.63, 31.7], [9.73, 3.06, 30.88], [8.35, 3.06, 29.12], [1.05, 1.61, 28.47], [2.72, 5.96, 39.34], [4.23, 7.4, 38.47], [11.41, 7.4, 36.8], [0.97, 0.18, 35.94], [2.72, 5.95, 34.25], [4.23, 7.4, 33.39], [11.4, 7.4, 31.71], [0.97, 0.18, 30.88], [8.15, 0.17, 29.13], [4.19, 7.45, 28.52], [2.56, 3.07, 39.34], [4.07, 4.51, 38.47], [2.64, 4.51, 36.8], [4.15, 5.95, 35.94], [2.56, 3.07, 34.25], [4.07, 4.51, 33.39], [2.64, 4.51, 31.71], [4.15, 5.95, 30.86], [2.73, 5.94, 29.16], [4.04, 4.46, 28.5], [2.41, 0.18, 39.34], [3.92, 1.63, 38.47], [2.49, 1.63, 36.8], [3.99, 3.07, 35.94], [2.41, 0.18, 34.25], [3.92, 1.62, 33.39], [2.49, 1.62, 31.71], [4.01, 3.06, 30.87], [2.57, 3.06, 29.13], [3.9, 1.66, 28.44]], "relaxed_positions_A": [[4.06, 8.27, 6.83], [9.6, 6.92, 6.88], [8.68, 4.38, 6.74], [10.82, 8.16, 7.48], [8.24, 3.01, 7.84], [9.25, 5.58, 7.64], [3.7, 4.58, 8.29], [4.64, 7.5, 8.12], [2.53, 1.47, 8.69], [5.05, 5.88, 8.07], [6.01, 8.24, 8.71], [10.5, 4.94, 8.57], [4.01, 2.66, 8.57], [8.17, 5.96, 8.87], [3.31, 7.55, 9.08], [6.56, 3.19, 8.75], [5.83, 0.62, 8.7], [9.34, 2.07, 9.05], [6.49, 5.13, 9.19], [7.94, 7.85, 9.18], [5.45, 2.11, 9.22], [9.3, 2.24, 10.69], [10.29, 5.18, 10.49], [11.49, 8.02, 10.84], [5.24, 2.15, 10.85], [9.06, 3.77, 11.14], [8.2, 1.23, 11.32], [6.11, 5.15, 11.11], [9.96, 6.92, 11.22], [2.2, 1.71, 11.08], [7.56, 7.92, 11.16], [3.49, 4.74, 11.3], [4.5, 7.25, 11.58], [3.66, 2.84, 11.76], [4.74, 5.68, 11.83], [5.88, 8.57, 11.8], [8.73, 7.42, 12.16], [6.54, 1.64, 12.21], [7.59, 4.56, 12.23], [9.29, 8.66, 13.06], [8.29, 6.16, 13.11], [7.02, 3.11, 13.38], [4.93, 5.55, 13.44], [3.66, 2.5, 13.71], [2.65, 0.01, 13.76], [4.36, 4.1, 14.59], [5.41, 7.02, 14.62], [3.22, 1.24, 14.66], [6.17, 0.09, 14.99], [7.24, 3.01, 15.0], [8.39, 5.87, 15.06], [7.51, 1.45, 15.38], [8.51, 3.95, 15.44], [4.46, 0.77, 15.6], [9.87, 6.97, 15.65], [2.03, 1.71, 15.68], [5.86, 3.54, 15.68], [3.86, 7.43, 15.73], [2.96, 4.9, 15.74], [6.76, 6.51, 15.91], [0.49, 0.66, 16.2], [1.65, 3.53, 16.24], [2.69, 6.43, 16.25], [6.62, 6.56, 17.53], [4.32, 0.8, 17.54], [5.49, 3.67, 17.58], [2.55, 6.48, 17.87], [6.35, 8.09, 18.04], [5.45, 5.56, 18.05], [8.72, 0.79, 18.1], [3.95, 2.62, 18.1], [8.05, 6.03, 18.13], [1.51, 3.56, 18.18], [6.07, 0.38, 18.34], [7.07, 2.88, 18.4], [9.53, 7.13, 18.71], [7.34, 1.32, 18.78], [8.41, 4.24, 18.79], [2.76, 3.09, 19.12], [3.9, 5.97, 19.16], [1.62, 0.23, 19.19], [3.32, 4.33, 20.02], [2.31, 1.83, 20.07], [4.38, 7.44, 20.34], [7.57, 1.22, 20.4], [9.63, 6.83, 20.66], [8.63, 4.34, 20.72], [10.33, 8.43, 21.55], [8.05, 2.69, 21.57], [9.19, 5.57, 21.62], [3.48, 4.45, 21.98], [4.58, 7.37, 21.95], [2.36, 1.59, 22.05], [4.83, 5.8, 22.31], [5.83, 8.33, 22.36], [10.38, 5.11, 22.63], [3.83, 2.67, 22.77], [7.95, 6.06, 22.56], [3.21, 7.95, 22.6], [6.45, 3.07, 22.59], [5.55, 0.58, 22.67], [9.36, 2.22, 22.97], [6.45, 4.97, 23.0], [7.59, 7.87, 23.09], [5.32, 2.1, 23.23], [9.19, 2.28, 24.6], [10.12, 5.2, 24.63], [11.34, 8.08, 24.46], [5.25, 2.13, 24.87], [8.84, 3.79, 25.11], [8.04, 1.25, 25.1], [5.94, 4.88, 24.82], [9.76, 7.11, 24.84], [2.03, 1.74, 25.23], [7.22, 7.7, 24.99], [3.34, 4.79, 25.38], [4.36, 7.21, 25.02], [3.57, 2.89, 25.41], [4.72, 5.7, 25.53], [5.63, 8.53, 25.6], [8.54, 7.42, 25.9], [6.54, 1.59, 26.31], [7.24, 4.63, 26.28], [5.42, 0.09, 26.78], [8.45, 6.07, 26.77], [5.47, 5.95, 26.92], [5.59, 5.97, 39.32], [7.1, 7.41, 38.45], [5.67, 7.41, 36.78], [3.84, 0.19, 35.92], [5.59, 5.97, 34.23], [7.1, 7.41, 33.37], [5.67, 7.4, 31.66], [3.85, 0.2, 30.82], [2.39, 0.2, 29.12], [7.05, 7.48, 28.48], [5.44, 3.08, 39.32], [6.95, 4.52, 38.45], [5.52, 4.52, 36.78], [7.02, 5.96, 35.92], [5.44, 3.08, 34.23], [6.95, 4.52, 33.37], [5.52, 4.53, 31.65], [7.03, 5.96, 30.77], [5.57, 5.97, 28.93], [6.98, 4.43, 28.34], [5.28, 0.2, 39.32], [6.79, 1.64, 38.45], [5.36, 1.64, 36.78], [6.87, 3.08, 35.92], [5.28, 0.19, 34.23], [6.79, 1.64, 33.37], [5.36, 1.63, 31.66], [6.87, 3.08, 30.8], [5.41, 3.08, 29.09], [6.83, 1.68, 28.3], [8.46, 5.97, 39.32], [9.97, 7.41, 38.45], [8.54, 7.41, 36.78], [6.71, 0.19, 35.92], [8.46, 5.97, 34.23], [9.97, 7.41, 33.37], [8.54, 7.41, 31.65], [6.71, 0.2, 30.8], [5.26, 0.17, 28.94], [10.05, 7.39, 28.51], [8.31, 3.08, 39.32], [9.82, 4.52, 38.45], [8.39, 4.52, 36.78], [9.89, 5.96, 35.92], [8.31, 3.08, 34.23], [9.82, 4.52, 33.37], [8.38, 4.53, 31.66], [9.89, 5.96, 30.83], [8.48, 5.98, 28.94], [9.85, 4.49, 28.49], [8.15, 0.2, 39.32], [1.05, 1.64, 38.45], [8.23, 1.64, 36.78], [9.74, 3.08, 35.92], [8.15, 0.19, 34.23], [1.05, 1.64, 33.37], [8.22, 1.64, 31.68], [9.73, 3.08, 30.84], [8.35, 3.08, 29.1], [1.05, 1.64, 28.44], [2.72, 5.97, 39.32], [4.23, 7.41, 38.45], [11.41, 7.41, 36.78], [0.97, 0.19, 35.92], [2.72, 5.97, 34.23], [4.23, 7.41, 33.37], [11.41, 7.41, 31.68], [0.97, 0.2, 30.85], [8.15, 0.19, 29.11], [4.19, 7.47, 28.52], [2.57, 3.08, 39.32], [4.08, 4.52, 38.45], [2.65, 4.52, 36.78], [4.15, 5.96, 35.92], [2.57, 3.08, 34.23], [4.08, 4.52, 33.37], [2.64, 4.52, 31.69], [4.16, 5.96, 30.82], [2.72, 5.95, 29.12], [4.03, 4.46, 28.48], [2.41, 0.2, 39.32], [3.92, 1.64, 38.45], [2.49, 1.64, 36.78], [4.0, 3.08, 35.92], [2.41, 0.19, 34.23], [3.92, 1.64, 33.37], [2.49, 1.63, 31.69], [4.01, 3.07, 30.83], [2.56, 3.07, 29.11], [3.89, 1.67, 28.42]], "largest_force_eV_per_A": 0.026}, "notes_on_the_results": {"warnings": ["Alone, the slab of Zn₂SiO₄ has rearranged, moving an atom of Zn by 1.3 Å. Its bare levels are that slab's, and the work is measured against it."]}, "run_times": ["structure search with the learned potential PET-MAD and D3 (216 atoms): 817 s on 16 vCPUs (AMD EPYC).", "r²SCAN+rVV10 potentials and edges of a bulk crystal in our DFT code (42 atoms): 16 s on 16 vCPUs (Intel Xeon).", "HSE06 band edges of a bulk crystal in our DFT code (42 atoms): 19 s on 60 vCPUs (AMD EPYC).", "r²SCAN+rVV10 relaxation of a slab in our DFT code, 3 runs (90 to 216 atoms): 76 to 450 s each on 16 vCPUs (Intel Xeon).", "r²SCAN+rVV10 single point of a slab in our DFT code (216 atoms): 152 s on 60 vCPUs (AMD EPYC).", "r²SCAN+rVV10 single point of a slab in our DFT code, 2 runs (90 to 126 atoms): 109 to 117 s each on 16 vCPUs (Intel Xeon)."]}